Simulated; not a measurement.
{"material": "Fm-3m NbN(100) on F-43m CdSe(100)", "family": "metals on semiconductors and insulators", "design": {"substrate": "CdSe F-43m", "film": "NbN", "fit": 1}, "method": "One abrupt interface between two stoichiometric slabs in vacuum, at 0 K, with the film strained to the substrate. Indices are on the axes of each space group's standard setting. Each crystal was relaxed beforehand in r²SCAN+rVV10 in VASP. The learned potential PET-MAD ranked its faces and endings, and with D3 chose the arrangement, and but for magnetic metals and some other magnets set the film's thinning and inner displacements and each slab's far face, which DFT holds as they are. r²SCAN+rVV10 in our DFT code (PAW, 480 eV, dipole correction) relaxed up to 6 Å on each side of the interface, and the same atoms of each slab alone, for up to three pairs of endings. The values are those of the pair with the highest work of separation less the cost of its two cuts, which is the potential's less what the bare slabs gain in DFT. Band edges are those of the unstrained bulk crystals in HSE06, plus any spin–orbit shift from r²SCAN in VASP, lined up by the atoms' potentials in each slab's middle, and followed to the interface along any field there.", "check_against_measurements": {"summary": "The barriers were compared with published measurements on 249 pairs, whatever face was measured and with a pair's two barriers related by its measured gap, and were 0.45 eV off for electrons and 0.53 for holes (root mean square), with the largest misses on wide gaps. Their differences between two substrates under one metal beat predicting none, though for electrons only narrowly without the gaps of over 5 eV, but those between two metals on one substrate didn't: they were 0.44 eV off against 0.38, though 70% of those measured at 0.2 eV or more had the right sign. The works were compared with those of 62 pairs, mostly from liquid drops on ceramics or glass and then raised by 28% (the median by which the solid metals' calculated surface energies exceed their liquids' measured surface tensions), and were 0.76 J/m² too high on average, most of all on nitrides, SiC and diamond, and their differences were worse than predicting none (1.04 against 0.54 J/m²). The dipole is unchecked. Where two metals' barriers were calculated to differ by 0.65 eV or more, the measured difference was typically a third of that, so a ranking of metals is the calculation's, and may not hold in real contacts. The 25 electron barriers that were calculated at 0.6 eV or less, with 1.5 eV or more for holes, were 0.5 eV too low on average. About a fifth of the library was added after this comparison: most of its magnets, ordered alloys and semimetals, every crystal of over 24 atoms, and those with Pr, Nd or a noble gas. Eleven electron barriers with those metals, seven of them Cr's, were then 0.77 eV off, or 0.43 without Cr on BN, which was 2.2 eV too low. Three more were stopped unfinished.", "properties": {"electron barrier": {"bar": "missed, with an error in a change of substrate of 0.63 eV, against a bar of 0.40 and 1.31 for predicting no change", "least_change_taken_as_resolved": "0.65 eV"}, "hole barrier": {"bar": "missed, with an error in a change of substrate of 0.80 eV, against a bar of 0.40 and 1.71 for predicting no change", "least_change_taken_as_resolved": "0.8 eV"}}, "failed": {"a barrier's change between two metals on one substrate": "an error of 0.44 eV, against a bar of 0.40 and 0.38 for predicting no change", "work of separation": "an error in a change of 1.04 J/m², against a bar of 0.45 and 0.54 for predicting no change"}}, "known_limit": "Against measurements of liquid metals on crystals with a gap, this method's works of separation did worse than predicting no change. They are those of ideal, clean faces, and can be many times the measured ones, above all on diamond, SiC and nitrides. Our DFT code often warns that a k-mesh, which is shifted off Γ, lacks the crystal's symmetry. For 107 bulk crystals with that warning, the HSE06 gaps were within 0.1 eV of VASP's. Its effect on the slabs is untested.", "warnings": ["Nothing tests how far the two crystals would react in time, or whether this interface could be grown. Other faces, endings or oxygen contents can give very different values."], "caution": "Some of these results are doubtful; see the notes after them.", "substrate": {"formula": "CdSe", "space_group": "F-43m", "lattice_lengths_A": [6.111, 6.111, 6.111], "face": "(100)", "cells_in_the_ending": 2, "outer_planes_before_relaxing": "Cd, Se₂ at 1.5 Å", "on_the_relaxed_bare_face": "each element's outermost atom lies at a depth of 0.0 Å for Cd and 0.1 Å for Se", "hse06_gap_eV": 1.39, "r2scan_rvv10_gap_without_spin_orbit_coupling_eV": 1.01, "spin_orbit_coupling_included": true, "bare_ionisation_energy_eV": 5.83, "bare_electron_affinity_eV": 4.44}, "film": {"formula": "NbN", "space_group": "Fm-3m", "lattice_lengths_A": [4.404, 4.404, 4.404], "face": "(100)", "cells_in_the_ending": 1, "outer_planes_before_relaxing": "NbN, NbN at 2.2 Å", "on_the_relaxed_bare_face": "each element's outermost atom lies at a depth of 0.0 Å for N and 0.3 Å for Nb", "note": "The lattice lengths are the unstrained crystal's, and the bare levels the strained film's.", "bare_work_function_eV": 3.19}, "fit": "4 cells of NbN(100) on 2 of CdSe(100), with [01-1] along [001], in 37.3 Å² and 80 atoms; the film is strained by −1.9% and −1.9% in the plane and +0.9% along its normal", "values": {"electron_barrier_eV": -0.3, "hole_barrier_eV": 1.69, "work_of_separation_J_per_m2": 0.9, "shortest_distance_across_A": 2.66, "interface_dipole_eV": -0.94}, "standard_errors": {"electron_barrier_eV": 0.3, "hole_barrier_eV": 0.3, "interface_dipole_eV": 0.3}, "definitions": {"electron_barrier_eV": "The substrate's conduction edge less the Fermi level.", "hole_barrier_eV": "The Fermi level less the substrate's valence edge.", "work_of_separation_J_per_m2": "The energy to part the interface into two relaxed slabs, with the film still strained.", "shortest_distance_across_A": "The shortest distance between an atom of the substrate and one of the film.", "interface_dipole_eV": "How far joining raises the film's levels against the substrate's, from where a common vacuum level puts them.", "standard_errors": "Rough allowances for tied endings, a field in a slab, charge in r²SCAN's bands or a semimetal's gap on the k-mesh. They aren't statistical, and leave out the method's own error."}, "search": ["the learned potential PET-MAD, with D3's dispersion, relaxed 32 placings of 2 pairs of endings, and has a work of separation of 0.92 J/m² for this one", "CdSe(100) is made neutral by a partly filled outer plane, and ends, before relaxing and in 2 cells of its face, in Cd, Se₂ at 1.5 Å", "NbN ends, before relaxing and in one cell of its face, in NbN, NbN at 2.2 Å"], "other_endings": ["in the same DFT with CdSe ending in Se, Cd₂ at 1.5 Å, which ranks 0.24 J/m² behind: electron barrier 0.20 eV, hole barrier 1.19 eV, dipole −2.72 eV and work of separation 0.95 J/m², with a bare ionisation energy of 7.09 eV for CdSe and Nb–Se nearest across (its joined cell's furthest atom, of Cd, moved 0.83 Å; less sure, for charge in r²SCAN's own bands)"], "bonding": "shortest distance across 2.66 Å (N–Cd, the film's atom first); contacts within 1.17 times their covalent radii and 0.7 Å of both atoms' shortest: Nb–Se 5.4 per nm² at 2.82 Å, Nb–Cd 2.7 per nm² at 2.99 Å", "structure": {"cell_A": [[4.321, 4.321, 0.0], [-4.321, 4.321, 0.0], [0.0, 0.0, 50.4]], "symbols": "Cd Se Se Cd Cd Se Se Cd Cd Se Se Cd Cd Se Se Cd Cd Se Se Cd Cd Se Se Cd Cd Se Se Cd Cd Se Se Cd Nb N Nb N Nb N Nb N Nb N Nb N Nb N Nb N Nb N Nb N Nb N Nb N Nb N Nb N Nb N Nb N Nb N Nb N Nb N Nb N Nb N Nb N Nb N Nb N", "substrate_atoms": 32, "positions_from_the_learned_potential_A": [[4.31, 4.31, 7.39], [1.87, 4.32, 7.51], [-1.88, 4.32, 7.51], [2.16, 2.16, 9.06], [2.16, 6.48, 9.07], [-0.0, 2.15, 10.61], [-0.01, 6.5, 10.61], [-4.32, 4.32, 12.13], [0.0, 4.32, 12.13], [2.16, 4.32, 13.66], [-2.16, 4.32, 13.66], [2.16, 2.16, 15.19], [-2.16, 2.16, 15.19], [-0.0, 2.16, 16.71], [0.0, 6.48, 16.71], [-4.32, 4.32, 18.24], [0.0, 4.32, 18.24], [2.16, 4.32, 19.77], [-2.16, 4.32, 19.77], [-2.16, 6.48, 21.3], [-2.16, 2.16, 21.3], [0.0, 2.16, 22.82], [0.0, 6.48, 22.82], [-4.32, 4.32, 24.35], [0.0, 4.32, 24.35], [2.15, 4.32, 25.84], [-2.14, 4.32, 25.94], [2.05, 2.27, 27.41], [2.05, 6.36, 27.42], [-0.04, 1.95, 28.96], [-0.05, 6.69, 28.96], [-1.21, 4.32, 29.12], [2.06, 2.12, 42.72], [-0.1, 2.12, 43.01], [-0.11, 2.12, 40.79], [2.05, 2.12, 40.58], [2.04, 2.12, 38.4], [-0.12, 2.12, 38.4], [-0.02, 2.02, 36.29], [2.14, 2.24, 36.1], [2.13, 2.21, 33.8], [-0.03, 2.03, 34.03], [-0.01, 2.15, 31.76], [2.14, 2.14, 31.61], [4.22, 4.28, 42.72], [2.06, 4.28, 43.01], [2.05, 4.28, 40.79], [4.21, 4.28, 40.58], [4.21, 4.28, 38.4], [2.04, 4.28, 38.4], [2.14, 4.41, 36.3], [-0.02, 8.5, 36.09], [-0.02, 8.52, 33.82], [2.13, 4.38, 34.01], [2.15, 4.29, 31.86], [4.3, 4.31, 31.64], [-0.1, 4.28, 42.72], [-2.26, 4.28, 43.01], [-2.27, 4.28, 40.79], [-0.11, 4.28, 40.58], [-0.12, 4.28, 38.4], [-2.28, 4.28, 38.4], [-2.18, 4.41, 36.3], [-0.02, 4.18, 36.09], [-0.04, 4.2, 33.81], [-2.19, 4.38, 34.03], [-2.21, 4.3, 31.83], [0.0, 4.31, 31.62], [2.06, 6.44, 42.72], [-0.1, 6.44, 43.01], [-0.11, 6.44, 40.79], [2.05, 6.44, 40.58], [2.04, 6.44, 38.4], [-0.12, 6.44, 38.4], [-0.02, 6.34, 36.29], [-2.18, 2.24, 36.1], [-2.19, 2.22, 33.8], [-0.03, 6.35, 34.02], [-0.02, 6.48, 31.75], [2.14, 6.45, 31.62]], "relaxed_positions_A": [[4.31, 4.31, 7.39], [1.87, 4.32, 7.51], [-1.88, 4.32, 7.51], [2.16, 2.16, 9.06], [2.16, 6.48, 9.07], [-0.0, 2.15, 10.61], [-0.01, 6.5, 10.61], [-4.32, 4.32, 12.13], [0.0, 4.32, 12.13], [2.16, 4.32, 13.66], [-2.16, 4.32, 13.66], [2.16, 2.16, 15.19], [-2.16, 2.16, 15.19], [0.0, 2.16, 16.71], [0.0, 6.48, 16.71], [-4.32, 4.32, 18.24], [0.0, 4.32, 18.24], [2.16, 4.32, 19.77], [-2.16, 4.32, 19.77], [-2.16, 6.48, 21.3], [-2.16, 2.16, 21.3], [0.0, 2.16, 22.82], [0.0, 6.48, 22.82], [-4.32, 4.32, 24.35], [0.0, 4.32, 24.35], [2.15, 4.33, 25.85], [-2.15, 4.32, 25.9], [2.12, 2.24, 27.43], [2.12, 6.4, 27.44], [0.01, 1.9, 28.95], [-0.0, 6.75, 28.95], [-1.01, 4.33, 29.12], [2.15, 2.13, 42.71], [-0.01, 2.13, 43.01], [-0.01, 2.13, 40.78], [2.15, 2.13, 40.57], [2.14, 2.13, 38.4], [-0.02, 2.13, 38.4], [-0.02, 2.02, 36.26], [2.14, 2.23, 36.1], [2.13, 2.21, 33.81], [-0.03, 2.04, 34.0], [-0.01, 2.13, 31.76], [2.14, 2.12, 31.58], [4.31, 4.29, 42.71], [2.15, 4.29, 43.01], [2.15, 4.29, 40.78], [4.31, 4.29, 40.57], [4.3, 4.29, 38.4], [2.14, 4.29, 38.4], [2.14, 4.39, 36.27], [-0.02, 8.51, 36.11], [-0.01, 8.52, 33.83], [2.14, 4.37, 33.97], [2.15, 4.28, 31.85], [4.29, 4.31, 31.6], [-0.01, 4.29, 42.71], [-2.17, 4.29, 43.01], [-2.17, 4.29, 40.78], [-0.01, 4.29, 40.57], [-0.02, 4.29, 38.4], [-2.18, 4.29, 38.4], [-2.18, 4.4, 36.27], [-0.02, 4.19, 36.1], [-0.03, 4.19, 33.81], [-2.17, 4.38, 34.0], [-2.23, 4.27, 31.84], [-0.02, 4.3, 31.58], [2.15, 6.45, 42.71], [-0.01, 6.45, 43.01], [-0.01, 6.45, 40.78], [2.15, 6.45, 40.57], [2.14, 6.45, 38.4], [-0.02, 6.45, 38.4], [-0.02, 6.34, 36.26], [-2.18, 2.23, 36.1], [-2.18, 2.22, 33.81], [-0.02, 6.36, 34.0], [-0.02, 6.48, 31.76], [2.14, 6.43, 31.58]], "largest_force_eV_per_A": 0.074}, "notes_on_the_results": {"warnings": ["CdSe's bare levels, and so the dipole, are those of its partly filled plane, and may be far from a real surface's. So may the line-up, where the crystals hardly bond.", "The Fermi level has reached r²SCAN's own conduction band, whose carriers hold it back, so the barriers are less sure. The edges are read just behind the relaxed atoms.", "A negative barrier's size isn't reliable, since the edges were corrected after the charge had settled, and the k-mesh misses the band's extremum. It means that there is little or no barrier, and that the other is about the gap.", "The joined cell has rearranged, moving an atom of Cd in CdSe by 1.7 Å, and another search could end elsewhere.", "Alone, the slab of CdSe has rearranged, moving an atom of Cd by 1.4 Å. Its bare levels are that slab's, and the work is measured against it."]}, "run_times": ["structure search with the learned potential PET-MAD and D3 (80 atoms): 127 s on 16 vCPUs (Intel Xeon).", "r²SCAN+rVV10 potentials and edges of a bulk crystal in our DFT code (2 atoms): 6 s on 16 vCPUs (Intel Xeon).", "HSE06 band edges of a bulk crystal in our DFT code (2 atoms): 11 s on 16 vCPUs (Intel Xeon).", "r²SCAN+rVV10 relaxation of a slab in our DFT code, 5 runs (32 to 80 atoms): 49 to 1,272 s each on 16 vCPUs (AMD EPYC, Intel Xeon).", "r²SCAN+rVV10 single point of a slab in our DFT code, 5 runs (32 to 80 atoms): 41 to 286 s each on 16 vCPUs (AMD EPYC)."]}